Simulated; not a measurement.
{"series": "Adsorption of ammonia and the methylamines on Si₀.₅Ge₀.₅(100)-(2×1), with one H on each dimer atom", "what_changes": "the number of methyl groups", "about": "These values are gathered from the members' own records, and the series may have further members that aren't given here. A pair of members is compared in the methods that have both. The methods disagree on it if two put it in opposite orders, each by more than any stated margin, and it's otherwise too close to tell if one is within that margin. Signs are counted likewise. A percentage is null where the mean size is within the margin. Agreement between methods doesn't show that they're right.", "quantities": [{"quantity": "adsorption energy, in eV", "methods_and_checks": ["Plane-wave PAW DFT, with one adsorbate in a periodic slab's cell. A learned potential proposed the poses, r²SCAN+rVV10 relaxed the best, and the other functionals took its lowest structure, which they relaxed again on metals and left as it was elsewhere, so another form may be lower in them. Each value is for the lowest structure found in which the adsorbate stays whole, counted from the clean slab and the free adsorbate, and is negative for binding. A member that reacted in every start, or in effect in its lowest structure, is missing. Reactions weren't searched for and no barrier was calculated, so a member with no remark on a lower product may be only metastable too. Members can also differ in their cell, as each one's coverage shows, and unlike surfaces in their slab's thickness and in how fully they're ended."], "members": [{"member": "NH3", "note": "0.8 per nm²; no bond to the surface; its class is unchecked against measurements", "r²SCAN+rVV10": -0.27, "rev-vdW-DF2": -0.25, "RPBE-D3": -0.24, "HSE06-D3": -0.28, "ωB97M-V": -0.32}, {"member": "MeNH2", "note": "0.8 per nm²; no bond to the surface; its class is unchecked against measurements", "r²SCAN+rVV10": -0.31, "rev-vdW-DF2": -0.28, "RPBE-D3": -0.27, "HSE06-D3": -0.33, "ωB97M-V": -0.37}, {"member": "HNMe2", "note": "0.8 per nm²; no bond to the surface; its class is unchecked against measurements", "r²SCAN+rVV10": -0.33, "rev-vdW-DF2": -0.31, "RPBE-D3": -0.31, "HSE06-D3": -0.36, "ωB97M-V": -0.38}, {"member": "NMe3", "note": "0.8 per nm²; no bond to the surface; its class is unchecked against measurements", "r²SCAN+rVV10": -0.29, "rev-vdW-DF2": -0.29, "RPBE-D3": -0.29, "HSE06-D3": -0.34, "ωB97M-V": -0.35}], "agreement": {"margin": 0.05, "all methods": {"on_each_member's_sign": {"agree": 4, "disagree": 0}, "on_each_pair's_order": {"agree": 1, "disagree": 0, "too_close_to_tell": 5}}, "rev-vdW-DF2 against r²SCAN+rVV10": {"on_each_member's_sign": {"agree": 4, "disagree": 0}, "on_each_pair's_order": {"agree": 1, "disagree": 0, "too_close_to_tell": 5}, "mean_difference": 0.0175, "mean_absolute_difference_as_percent_of_the_mean_size": 5.8, "mean_absolute_difference_in_changes_between_members_as_percent_of_their_mean_size": null}, "RPBE-D3 against r²SCAN+rVV10": {"on_each_member's_sign": {"agree": 4, "disagree": 0}, "on_each_pair's_order": {"agree": 1, "disagree": 0, "too_close_to_tell": 5}, "mean_difference": 0.0225, "mean_absolute_difference_as_percent_of_the_mean_size": 7.5, "mean_absolute_difference_in_changes_between_members_as_percent_of_their_mean_size": null}, "HSE06-D3 against r²SCAN+rVV10": {"on_each_member's_sign": {"agree": 4, "disagree": 0}, "on_each_pair's_order": {"agree": 1, "disagree": 0, "too_close_to_tell": 5}, "mean_difference": -0.0275, "mean_absolute_difference_as_percent_of_the_mean_size": 9.2, "mean_absolute_difference_in_changes_between_members_as_percent_of_their_mean_size": null}, "ωB97M-V against r²SCAN+rVV10": {"on_each_member's_sign": {"agree": 4, "disagree": 0}, "on_each_pair's_order": {"agree": 1, "disagree": 0, "too_close_to_tell": 5}, "mean_difference": -0.055, "mean_absolute_difference_as_percent_of_the_mean_size": 18.3, "mean_absolute_difference_in_changes_between_members_as_percent_of_their_mean_size": null}}}]}